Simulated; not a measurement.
{"formula": "Sc3Ag4Ge4", "space_group": "Immm", "property": "orbital make-up of the electronic states", "method": {"name": "r²SCAN, with Löwdin's projections of the states", "program": "our DFT code", "known_error": "In our tests on 61 crystals, our DFT code and VASP agreed within 0.05 eV on a centre and 1 point on a share nine times in ten, but another choice of orbitals often changes a share by 10 to 60% of itself, and typically moves a centre by 0.1 eV, or by 0.3 for an early metal's d and 0.7 for a metal's p."}, "notes": ["Our DFT code projects the states on free atoms' orbitals, made orthogonal by Löwdin's method, and our own script averages over energy, so counts and shares are approximate.", "A shell's centre is the mean energy of the middle 80% of its filled states, over all its element's atoms, and its marks are the means around their 10% and 90% points. Its count includes its share of the bonds, so a formally empty shell has one too.", "Energies are from the Fermi level, and states are counted down to −12 eV, or −17 for Sc 3d, Ge 4s and Ge 4p. A shell may have gaps between its marks, so its centre is a mean and needn't be a level. Weight in a distant band can pull a mark far out, and the centre too.", "Densities of states are of both spins, and are converged to about 5%, except beside narrow peaks and in dips. Those at the Fermi level are averaged over about 0.1 eV, so beside a steep edge they take in its tail.", "The rest of the states lies in shells that aren't named, such as most elements' outer s, or in no orbital, as between the atoms. Most metals' empty p shells aren't projected on, so their neighbours' counts and shares take in part of that weight.", "The d shell of Sc is wide enough to take in part of the neighbours' states, so its weight in the filled states and at the Fermi level can be too high."], "values": {"filled_shells": {"Sc 3d": {"electrons_per_atom": 1.8, "centre_eV": -1.97, "lower_mark_eV": -6.5, "upper_mark_eV": -0.3}, "Ag 4d": {"electrons_per_atom": 9.7, "centre_eV": -5.71, "lower_mark_eV": -6.6, "upper_mark_eV": -4.3}, "Ge 4s": {"electrons_per_atom": 1.5, "centre_eV": -9.16, "lower_mark_eV": -10.7, "upper_mark_eV": -3.6}, "Ge 4p": {"electrons_per_atom": 3.4, "centre_eV": -3.17, "lower_mark_eV": -6.6, "upper_mark_eV": -0.9}}, "states_at_the_fermi_level_per_eV_per_atom": 0.26, "mean_states_per_eV_per_atom_in_ranges_from_the_fermi_level": {"−1.5 to 0 eV": 0.44, "−0.3 to 0 eV": 0.28, "0 to 0.3 eV": 0.24, "0 to 1.5 eV": 0.5}, "shares_at_the_fermi_level_percent": {"Sc 3d": 57, "Ge 4p": 26, "Ag 4d": 8, "Ge 4s": 2, "the rest": 7}, "states_at_the_fermi_level_per_eV_per_atom_of_its_element": {"Sc 3d": 0.55, "Ag 4d": 0.056, "Ge 4s": 0.018, "Ge 4p": 0.18}}, "structure": {"cell": {"a": 4.158, "b": 7.061, "c": 13.893}, "sites": [["Sc", "2a", 0, 0, 0], ["Sc", "4j", 0.5, 0, 0.3772], ["Ag", "8l", 0, 0.2993, 0.3289], ["Ge", "4h", 0, 0.1815, 0.5], ["Ge", "4i", 0, 0, 0.2163]], "relaxed_in": "r²SCAN", "starting_structure": "a guess, made by putting other elements into another crystal's structure, and relaxing or resizing it with learned potentials"}, "ground_state": {"method": "r²SCAN", "program": "our DFT code", "energy_above_hull_meV_per_atom": 93, "magnetic_order": "none"}, "notes_on_the_results": {"notes": ["Within 1.5 eV of the Fermi level the density of states, per eV and atom and averaged over about 0.1 eV, is highest (0.86) at +0.95 eV. Within 1.5 eV of the Fermi level it is lowest (0.21) at +0.35 eV."]}, "run_times": {"this_property": ["Our DFT code, r²SCAN single point with density of states (11 atoms, 9×9×9 k-mesh, 17×17×17 k-mesh for the density of states): 1.8 min on 16 vCPUs (Intel Xeon)."]}}